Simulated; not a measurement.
{"reaction": "WOF4 + H → WOF3 + HF", "what": "Abstraction in the gas: H takes F from W.", "about": "One reaction of two uncharged molecules in the gas. The first is a precursor for atomic layer or chemical vapour deposition, a fragment of one or the product of its earlier exchanges, and the other a co-reactant, etchant, by-product or radical that it may meet. Such reactions run where doses overlap, and are only analogues of those on a surface. The reaction was listed by rule, so the same pair may react faster in another way, and its molecules may never have been made. Each is taken as a monomer, though some, such as BH3 and many of Al's, dimerise. Formulas show which atoms are joined, and no multiple bonds.", "method": {"program": "PySCF 2.15.1, in Gaussian basis sets with density fitting. Elements beyond Kr have scalar-relativistic core potentials, and lighter ones no relativity.", "search": "The learned potential OrbMol-v2 searched each molecule's shapes, conformers and spins. It sought the path from random guesses with the bonds half made, and by drawing the free molecules together, and followed each saddle down on both sides. Isomers of one complex are taken to interconvert freely.", "structures": "The lowest few forms of each molecule and the lowest path's saddles were relaxed in ωB97X-D3(BJ), in def2-TZVP with def2-SVP on C and H. So were that path's intermediates, and the reactants' complex and the deepest one where the potential binds them by over 34 kJ/mol, in one whole spin. That functional also gave the harmonic vibrations (by finite differences), the dipoles, the Mayer bond orders and the Hirshfeld charges, whose free atoms are spherical, spin-restricted Hartree–Fock ones.", "energies": "Single points on those structures in def2-TZVPD, with no counterpoise correction. ωB97M-V is the main method, and each molecule has the spin that is lowest in it. Open shells are unrestricted, and so is a singlet saddle, pair's complex or molecule with a partly filled d shell, where ωB97X-D3(BJ) finds that lower. Those states were tested for stability only in that functional, from which the others start. The d⁰ molecules of Cr, Ru and Os were tested too, unless a doubt says otherwise, but are taken as open shells only where all four functionals prefer that by 8 kJ/mol or more, since exact exchange favours it. Other singlet molecules are restricted and untested. r²SCAN has no exact exchange, and usually puts barriers too low. Spin–orbit coupling is left out, but for the levels of free O, OH and halogen atoms, which are from separate first-order PBE0 runs in our DFT code.", "CCSD(T)": "On restricted Hartree–Fock orbitals with a frozen core, in def2-TZVPP, plus MP2's change on going to def2-QZVPP. It isn't extrapolated to a complete basis. Transition metals' outer s and p shells, and the d shells of Ga to Br and In to I, are correlated in these valence bases with no counterpoise correction, which overbinds their saddles and complexes (by up to 26 kJ/mol, or 39%, in a few tests in MP2).", "thermal_terms": "Ideal gases at 1 bar, of rigid rotors with unscaled harmonic vibrations, each in one conformer. The entropy of modes under about 100 cm⁻¹ is damped by Grimme's formula. All the methods share these terms.", "rates": "Transition-state theory from the free reactants over each saddle, with Eckart's tunnelling. That is in series with their meeting, as hard spheres 5 Å across, and with the products' parting, by detailed balance with such a meeting (or for a single product, with its falling apart at kT/h). They're forward rates, in the limit of high pressure, with any complex in a steady state. An error of 10 kJ/mol changes one eightfold at 300 °C. The shared entropies' error can be tenfold too, and isn't in the spread."}, "known_errors": ["Against measurements on small molecules, ωB97M-V missed three of our five marks. Its reaction enthalpies are off by 7 kJ/mol on average (8%) in 27 cases with no transition metal, which passed, and by 20 (24%) in 14 with one, which missed. Its 16 rates of abstraction are off threefold on average, which passed. Its 12 other rates are off twentyfold, and their changes between like cases by 106%, which missed. The worst are its only two of transition metals: Ti(NMe2)4 with NH3 is ten million times too slow, for no known reason, and Fe(CO)4 with H2, which changes spin, 20,000 times too fast. Its 20 activation energies are off by 7 kJ/mol (42%), which missed. In that order CCSD(T), which lacks that Ti case, is off by 6%, 16%, elevenfold, eightfold and 21%. Four more cases have no calculated rate. Nearly all the rates are of silanes and germanes, and none is of Mo, W, Ru, Rh or Ir, nor of an exchange between centres, a silylation, an addition to an oxo or a transfer of O.", "In 47 random cases with a rate, most of them small, a separate search from other random starts gave one over ten times higher in 1 (2%), by 300,000 times, and over ten times lower in 2.", "DFT refines only the potential's lowest saddle for a stage, unless that fails. "], "molecules": {"WOF4": {"spin": "singlet", "reacting_bonds": ["W–F 1.85 Å, order 1.02"], "charges_e": ["W +1.01"], "dipole_D": 0.39, "symmetry_number": 4}, "H": {"spin": "doublet", "dipole_D": 0.0, "symmetry_number": 1}, "WOF3": {"spin": "doublet", "charges_e": ["W +0.91"], "dipole_D": 0.62, "symmetry_number": 1}, "HF": {"spin": "singlet", "reacting_bonds": ["H–F 0.93 Å, order 0.97"], "dipole_D": 1.9, "symmetry_number": 1}}, "reaction_enthalpy_at_298_K_kJ_mol": {"ωB97M-V": -32.1, "PW6B95-D3(BJ)": -27.0, "PBE0-D3(BJ)": -23.4, "r²SCAN-D4": 0.7, "CCSD(T)": -26.5, "range": "32.8 kJ/mol, 149% of their mean size", "signs": "too near zero to tell"}, "of_which_zero_point_kJ_mol": 14.5, "reaction_entropy_at_298_K_J_mol_K": 68.9, "ωB97M-V_reaction_free_energy_at_1_bar_kJ_mol": {"100 °C": -57.5, "200 °C": -63.7, "300 °C": -69.6, "400 °C": -75.2}, "paths": [{"whole_spin": "doublet", "tries": 264, "path": "The lowest found. A lower one may exist.", "stages": [{"saddle_between": "the reactants' complex and the products' complex, by descents in DFT", "imaginary_mode_cm-1": "2359i", "enthalpy_over_the_free_reactants_at_298_K_kJ_mol": {"ωB97M-V": 76.7, "PW6B95-D3(BJ)": 61.1, "PBE0-D3(BJ)": 59.6, "r²SCAN-D4": 44.7, "CCSD(T)": 95.5, "range": "50.8 kJ/mol, 75% of their mean size", "signs": "agree"}, "of_which_zero_point_kJ_mol": 4.2, "entropy_at_298_K_J_mol_K": -80.0, "parting": ["W–F 1.94 Å, order 0.74"], "forming": ["H–F 1.37 Å, order 0.21"], "other_bonds_between_the_two": ["W–H 2.81 Å, order 0.28"], "charge_on_the_first_reactants_atoms_e": -0.09, "spin_on_them": 0.48, "structure_Å": "W 0.00 0.00 0.00; F 1.85 0.07 -0.19; F -1.57 0.09 -1.00; F 0.02 -1.81 -0.44; F 0.18 1.89 -0.40; O -0.37 0.03 1.62; H 1.46 2.36 -0.46"}], "lowest_complexes_found": [{"what": "the products' complex", "enthalpy_over_the_free_reactants_at_298_K_kJ_mol": {"ωB97M-V": -82.0, "PW6B95-D3(BJ)": -72.2, "PBE0-D3(BJ)": -65.2, "r²SCAN-D4": -41.0, "range": "41.0 kJ/mol, 63% of their mean size", "signs": "agree"}, "entropy_at_298_K_J_mol_K": -61.8, "parting": ["W–F 2.27 Å, order 0.26"], "forming": ["H–F 0.95 Å, order 0.89"], "charge_on_the_first_reactants_atoms_e": -0.25, "spin_on_them": 1.0}, {"what": "the reactants' complex", "enthalpy_over_the_free_reactants_at_298_K_kJ_mol": {"ωB97M-V": 0.8, "PW6B95-D3(BJ)": 0.6, "PBE0-D3(BJ)": 0.5, "r²SCAN-D4": 0.6, "range": "0.3 kJ/mol, of values near zero", "signs": "too near zero to tell"}, "entropy_at_298_K_J_mol_K": -49.8, "parting": ["W–F 1.85 Å, order 1.02"], "forming": ["H–F 3.50 Å, order 0.00"], "charge_on_the_first_reactants_atoms_e": 0.0, "spin_on_them": 0.01}]}], "rates": {"°C": [100, 200, 300, 400], "log10_rate_constant_cm3_per_molecule_and_s": {"ωB97M-V": [-18.9, -17.6, -16.5, -15.6], "PW6B95-D3(BJ)": [-17.0, -16.0, -15.1, -14.4], "PBE0-D3(BJ)": [-16.9, -15.8, -15.0, -14.3], "r²SCAN-D4": [-15.1, -14.3, -13.7, -13.1], "CCSD(T)": [-21.3, -19.6, -18.2, -17.0], "range": [6.2, 5.3, 4.5, 3.9]}, "ωB97M-V_log10_chance_per_collision": [-10.3, -9.0, -7.9, -7.1], "ωB97M-V_limited_at_300_°C_by": "a saddle", "ωB97M-V_tunnelling_factor_at_the_highest_saddle": [240.0, 18.0, 5.9, 3.4]}, "doubts": ["An open 5d shell has strong spin–orbit coupling, which is left out, and can move these energies by tens of kJ/mol.", "Some of these results are doubtful; see the notes after them."], "notes_on_the_results": {"doubts": ["CCSD(T) is unsure for the doublet saddle, whose T1 diagnostic is 0.047."]}, "run_times": ["search over shapes, conformers and spins, with the learned potential OrbMol-v2, 3 runs (2 to 6 atoms): 12 to 24 s each on 4 vCPUs (AMD EPYC, Intel Xeon).", "ωB97X-D3(BJ) relaxations and vibrations, and single points in four functionals, in PySCF (6 atoms): 185 s on 8 vCPUs (AMD EPYC).", "ωB97X-D3(BJ) relaxations and vibrations, and single points in four functionals, in PySCF, 2 runs (1 to 2 atoms): 3 to 10 s each on 4 vCPUs (AMD EPYC).", "ωB97X-D3(BJ) relaxations and vibrations, and single points in four functionals, in PySCF (5 atoms): 508 s on 16 vCPUs (AMD EPYC).", "search for a reaction's path, with the learned potential OrbMol-v2, 2 runs (7 atoms): 158 to 354 s each on 16 vCPUs (AMD EPYC, Intel Xeon).", "ωB97X-D3(BJ) saddle search and vibrations, and single points in four functionals, in PySCF (7 atoms): 1,494 s on 8 vCPUs (AMD EPYC).", "ωB97X-D3(BJ) relaxation of a complex, its vibrations, and single points in four functionals, in PySCF, 2 runs (7 atoms): 459 to 497 s each on 8 vCPUs (AMD EPYC, Intel Xeon).", "CCSD(T) in a triple-zeta basis, and MP2 in that and a quadruple-zeta one, in PySCF (7 atoms): 4,077 s on 16 vCPUs (Intel Xeon).", "CCSD(T) in a triple-zeta basis, and MP2 in that and a quadruple-zeta one, in PySCF, 2 runs (5 to 6 atoms): 486 to 1,040 s each on 8 vCPUs (AMD EPYC).", "CCSD(T) in a triple-zeta basis, and MP2 in that and a quadruple-zeta one, in PySCF, 2 runs (1 to 2 atoms): 2 to 4 s each on 4 vCPUs (AMD EPYC)."]}